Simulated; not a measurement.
{"series": "Adsorption of SiHx on amorphous Al₂O₃ with 7.2 OH per nm²", "what_changes": "the number of H", "about": "These values are gathered from the members' own records, and the series may have further members that aren't given here. A pair of members is compared in the methods that have both. The methods disagree on it if two put it in opposite orders, each by more than any stated margin, and it's otherwise too close to tell if one is within that margin. Signs are counted likewise. A percentage is null where the mean size is within the margin. Agreement between methods doesn't show that they're right.", "quantities": [{"quantity": "adsorption energy, in eV", "methods_and_checks": ["Plane-wave PAW DFT, with one adsorbate in a periodic slab's cell. A learned potential proposed the poses, r²SCAN+rVV10 relaxed the best, and the other functionals took its lowest structure, which they relaxed again on metals and left as it was elsewhere, so another form may be lower in them. Each value is for the lowest structure found in which the adsorbate stays whole, counted from the clean slab and the free adsorbate, and is negative for binding. A member that reacted in every start, or in effect in its lowest structure, is missing. Reactions weren't searched for and no barrier was calculated, so a member with no remark on a lower product may be only metastable too. Members can also differ in their cell, as each one's coverage shows, and unlike surfaces in their slab's thickness and in how fully they're ended."], "members": [{"member": "SiH2", "note": "0.9 per nm²; Si bonded to the surface's O at 1.86 Å, with 1 O–H bond of the slab opened; counted from a metastable form of the clean slab; the search also met a lower product of a reaction, at -2.37 eV in r²SCAN+rVV10; its class is unchecked against measurements", "r²SCAN+rVV10": -2.18, "rev-vdW-DF2": -1.9, "RPBE-D3": -1.88, "HSE06-D3": -2.22, "ωB97M-V": -2.06}, {"member": "SiH3", "note": "0.9 per nm²; Si bonded to the surface's O at 1.70 Å; counted from a metastable form of the clean slab; on a denser k-mesh than usual; its class is unchecked against measurements", "r²SCAN+rVV10": -0.36, "rev-vdW-DF2": -0.5, "RPBE-D3": -0.23}, {"member": "SiH4", "note": "0.9 per nm²; no bond to the surface, with 1 O–H bond of the slab opened; counted from a metastable form of the clean slab; its class is unchecked against measurements", "r²SCAN+rVV10": -0.46, "rev-vdW-DF2": -0.36, "RPBE-D3": -0.39, "HSE06-D3": -0.53, "ωB97M-V": -0.51}], "agreement": {"margin": 0.05, "all methods": {"on_each_member's_sign": {"agree": 3, "disagree": 0}, "on_each_pair's_order": {"agree": 2, "disagree": 1}}, "rev-vdW-DF2 against r²SCAN+rVV10": {"on_each_member's_sign": {"agree": 3, "disagree": 0}, "on_each_pair's_order": {"agree": 2, "disagree": 1}, "mean_difference": 0.08, "mean_absolute_difference_as_percent_of_the_mean_size": 17.3, "mean_absolute_difference_in_changes_between_members_as_percent_of_their_mean_size": 23.1}, "RPBE-D3 against r²SCAN+rVV10": {"on_each_member's_sign": {"agree": 3, "disagree": 0}, "on_each_pair's_order": {"agree": 3, "disagree": 0}, "mean_difference": 0.167, "mean_absolute_difference_as_percent_of_the_mean_size": 16.7, "mean_absolute_difference_in_changes_between_members_as_percent_of_their_mean_size": 12.6}, "HSE06-D3 against r²SCAN+rVV10": {"on_each_member's_sign": {"agree": 2, "disagree": 0}, "on_each_pair's_order": {"agree": 1, "disagree": 0}, "mean_difference": -0.055, "mean_absolute_difference_as_percent_of_the_mean_size": 4.2, "mean_absolute_difference_in_changes_between_members_as_percent_of_their_mean_size": 1.7}, "ωB97M-V against r²SCAN+rVV10": {"on_each_member's_sign": {"agree": 2, "disagree": 0}, "on_each_pair's_order": {"agree": 1, "disagree": 0}, "mean_difference": 0.035, "mean_absolute_difference_as_percent_of_the_mean_size": 6.4, "mean_absolute_difference_in_changes_between_members_as_percent_of_their_mean_size": 9.9}}}]}